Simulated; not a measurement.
{"formula": "La2AgIn", "space_group": "P4/mmm", "property": "plasma frequency and Fermi velocity", "method": {"name": "r²SCAN", "program": "The DFT code and BoltzTraP2 26.3.1", "known_error": "In our tests on 28 metals, its plasma frequencies missed the measured ones by 13% in the median and were mostly too high, most of all in the magnets Fe and FeSn, at 1.7 and 2.6 times the measured."}, "notes": ["BoltzTraP2 interpolated the bands from 175 irreducible k-points. The sums over the Fermi surface are at 300 K, without spin–orbit coupling. The plasma frequency is Drude's, unscreened. All electrons are taken to have one mean free path λ, which isn't calculated. Correlations that make electrons heavier are left out.", "These are the figures of the magnetic order that is given, and can change much with that order."], "caution": "The crystal's structure or ground state is in some doubt; see the notes after the results.", "values": {"plasma_frequency_eV": 3.56, "rms_fermi_velocity_1e5_m_per_s": 4.09, "resistivity_times_mean_free_path_1e-16_ohm_m2": 18.9, "lowest_plasma_frequency_eV": 3.46, "highest_plasma_frequency_eV": 3.6, "resistivity_times_mean_free_path_along_best_axis_1e-16_ohm_m2": 17.6, "resistivity_times_mean_free_path_along_worst_axis_1e-16_ohm_m2": 22.2, "spin_polarisation_of_current_percent": -17}, "structure": {"cell": {"a": 3.807, "c": 8.098}, "sites": [["La", "2g", 0, 0, 0.2402], ["Ag", "1c", 0.5, 0.5, 0], ["In", "1d", 0.5, 0.5, 0.5]], "relaxed_in": "r²SCAN", "starting_structure": "a guess, made by putting other elements into another crystal's structure, and relaxing or resizing it with learned potentials"}, "ground_state": {"method": "r²SCAN", "program": "dft", "energy_above_hull_meV_per_atom": 18, "magnetic_order": "ferromagnetic", "kind_of_order_is_decided_in_this_method": false}, "notes_on_the_results": {"notes": ["The plasma frequency is 3.60 eV in the ab plane and 3.46 along c, with a root mean square of 3.56.", "The resistivity times λ is 17.6 × 10⁻¹⁶ Ω m² in the ab plane and 22.2 along c, with a harmonic mean of 18.9.", "The mean plasma frequency is 2.29 eV for the majority spin and 2.72 eV for the minority spin, which add in squares. In these sums the two spins have 0.38 and 0.46 states per eV and atom, with root-mean-square velocities of 3.92 and 4.24 × 10⁵ m/s. With one relaxation time, the current's spin polarisation is 17%, in favour of the minority spin.", "The remaining notes are on the crystal's structure and ground state.", "Learned potentials relaxed some other structures of this formula and put them higher, and DFT didn't calculate them, so one may still be lower.", "The magnetic order is undecided, since the lowest states are too close to rank with confidence. DFT often gives a metal weak moments that the real one lacks, so this one's may not be real."]}, "run_times": {"this_property": ["r²SCAN single point with band energies, 3 runs (4 atoms, 1,800 k-points, spin-polarised): from 14 s (bands at 72 k-points) to 20 s (bands at 320 k-points) on 16 vCPUs (AMD EPYC), summing to 49 s.", "BoltzTraP2, band interpolation and Boltzmann transport, 2 runs (4 atoms, 8 bands): 9 s (72 irreducible k-points) and 9 s (175 irreducible k-points) on 4 vCPUs (AMD EPYC).", "Together these used 14 vCPU-minutes."]}}